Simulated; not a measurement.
{"what": "One Ar atom of 15 eV hits a monolayer of WS₂, along the normal, as an ion from a plasma would", "aimed_at": "a point 0.1 Å from the middle of the widest gap between the top atoms", "series": "Other records change one of the energy, the projectile, the angle, the aim and the surface.", "method": "Born–Oppenheimer dynamics on r²SCAN forces from plane-wave PAW DFT in VASP, at a cutoff of 400 eV, with the PAW files S_GW, W_sv_GW and Ar_GW, the Γ point, Gaussian smearing of 0.08 eV and no dipole correction. Our script moved the atoms by velocity Verlet, with a varying time step. The slab was relaxed in r²SCAN, to forces of 0.01 eV/Å, and starts at rest, with no thermal or zero-point motion. The Ar arrives as a neutral atom with 15 eV far from the surface, and stands for an ion that has been neutralised on its way in. Atoms over 7.1 Å to the side of the first contact have a weak friction, which takes up what would have spread sideways, unless the projectile has touched them or they're off their sites. Spin-polarised states are tried as atoms come loose. They're also tried every 70 steps while a bond is broken. If a trial's state is lower, and the atom or group that gains the moment is loose, that gets the difference back as motion, having been pulled back by too high a state. Otherwise the difference is lost. Whatever comes clear of the slab is taken out of the cell, and its energy is corrected for the rest of its way by calculating it and the slab apart. The run ends 60 fs after the last atom had 1 eV or was on its way out, or at a limit of time or steps. It goes on for up to 510 fs after the hardest collision while a halogen, or a projectile heavier than He, is driven in and most of the energy is potential, since it may then rebound. If a bond has changed, or the slab has gained or lost an atom, it's then relaxed with its back held, which is a sudden quench.", "surface": "The sheet has the bulk crystal's lattice, and hangs free. For this impact it was repeated sideways, to 2.25 times the area. The cell is W₃₆S₇₂, over 313 Å², and 3.1 Å thick.", "known_errors": "This is one trajectory, and no yield or mean. The first collision changes smoothly with the aim and the energy, but what leaves and what damage stays can change wholly with a shift of a few tenths of an Å, as a real surface's vibrations would bring. The surface is undamaged, where one under a plasma is soon disordered. The electrons stay in their ground state, so an ion's neutralisation energy and any heating of the electrons are left out. Along the part of its path that lies no more than 1 Å outside the slab, Lindhard and Scharff's formula puts the projectile's loss to them at 0.3 eV (2% of its energy), which is only a rough guide for so slow an atom, and ignores the slab's gap, which should lessen it. The usual cells' sizes and frictions were tested with the learned potential NEP89 and a ZBL repulsion, on 780 impacts of Ar at 25 to 75 eV on 13 surfaces, against cells of about 800 to 1,500 atoms, which for the amorphous ones were wider but no deeper. The projectile's fate was the same in 97%, and the energy that it kept differed by a mean 0.4% of the impact's. Where either cell lost an atom off its top, both lost as many in about 70%. The counts of broken bonds differed by 28% of their mean. The sheet has no substrate, which would stiffen it, and could catch or send back what passes through. This sort of impact hasn't been checked against measurements.", "depths": "Depths count down from the host's top, which is the highest atom of its own elements in the slab at rest, outside any loose molecule, and are negative above that. Bonds are judged by distance.", "first_atoms_near_the_line_of_flight_in_r²SCAN": [{"atom": "S", "depth_Å": 0.0, "off_the_line_by_Å": 1.73, "bonded_to": "3 W", "its_shortest_bond_Å": 2.41, "Bader_charge_e": -0.7}, {"atom": "S", "depth_Å": 0.0, "off_the_line_by_Å": 1.87, "bonded_to": "3 W", "its_shortest_bond_Å": 2.41, "Bader_charge_e": -0.7}, {"atom": "S", "depth_Å": 0.0, "off_the_line_by_Å": 1.9, "bonded_to": "3 W", "its_shortest_bond_Å": 2.41, "Bader_charge_e": -0.7}, {"atom": "W", "depth_Å": 1.56, "off_the_line_by_Å": 1.77, "bonded_to": "6 S", "its_shortest_bond_Å": 2.41, "Bader_charge_e": 1.41}], "outcome_in_r²SCAN": "The Ar is reflected, and keeps 8.21 eV (54.7% of its energy). Nothing else leaves within 177 fs. No bond is left broken or new.", "the_trajectory_in_r²SCAN": {"fs": 177, "steps": 65, "the_projectile's_greatest_depth_Å": -0.43, "its_closest_approaches_Å": {"S": 2.12, "W": 2.72}, "what_came_clear": [{"what": "Ar", "through": "the top", "clear_after_fs": 115, "kinetic_energy_far_away_eV": 8.21, "degrees_from_the_normal": 1, "turned_by_degrees": 179, "cost_of_the_rest_of_its_way_when_taken_out_eV": 0.03}], "greatest_kinetic_energy_of_one_of_the_slab's_atoms_eV": {"S": {"in_the_trajectory": 0.93, "from_a_head-on_collision_of_two_free_atoms": 14.82}, "W": {"in_the_trajectory": 1.13, "from_a_head-on_collision_of_two_free_atoms": 8.8}}, "where_the_energy_is_at_the_end_eV": {"the_motion_of_all_that_left": 8.21, "the_motion_of_all_that_stayed": 4.32, "potential_energy": 2.45, "taken_up_by_friction": 0.06, "lost_by_the_total's_error": -0.03}, "some_steps": {"columns": ["fs", "the projectile's depth, Å", "its kinetic energy, eV", "its nearest atom, Å", "the slab's kinetic energy, eV", "the potential energy, eV"], "rows": [[1.3, -3.29, 15.02, "S 3.72", 0.0, -0.02], [8.9, -2.64, 14.86, "S 3.16", 0.0, 0.14], [16.7, -1.99, 13.85, "S 2.65", 0.02, 1.15], [25.0, -1.35, 10.25, "S 2.25", 0.29, 4.47], [33.3, -0.85, 4.85, "S 2.12", 1.54, 8.64], [39.1, -0.62, 2.02, "S 2.17", 2.45, 10.53], [72.1, -0.83, 3.01, "S 2.36", 3.65, 8.36], [86.0, -1.5, 6.78, "S 2.61", 2.5, 5.75], [96.9, -2.16, 8.05, "S 3.09", 2.92, 4.07], [107.2, -2.81, 8.24, "S 3.69", 2.57, 4.24], [151.4, null, null, null, 3.72, 3.07]]}}, "the_hardest_collision": {"about": "The step with the greatest force on the projectile, before anything had left. Its potential energy counts from the slab at rest and the projectile far away, and is a single point in each method on r²SCAN's structures.", "fs": 33.3, "depth_Å": -0.85, "nearest_atom": "S", "distance_Å": 2.12, "r²SCAN_force_eV_per_Å": 12.5, "the_projectile's_kinetic_energy_eV": 4.85, "potential_energy_eV": {"r²SCAN": 8.64, "r²SCAN+rVV10": 8.45, "PBEsol": 7.72, "RPBE": 9.09, "HSE06": 8.49}, "the_methods'_spread": "1.37 eV, which is 9% of the impact's energy"}, "starting_structure": {"about": "36 atoms at and beneath the first contact, relaxed in r²SCAN. All places are in Cartesian Å, with x and y from the aim, and z from the host's top. The line of flight crosses x = y = 0 at z = -1.56.", "cell": [[-9.512, 16.475, 0.0], [-9.512, -16.475, 0.0], [0.0, 0.0, 17.1]], "r²SCAN_gap_on_these_k-points_eV": 2.03, "atoms": ["S 1.49 0.88 0.00", "S -0.09 -1.86 0.00", "S -1.68 0.88 0.00", "S 3.08 -1.86 0.00", "S -0.09 3.63 0.00", "S -3.26 -1.86 0.00", "S 4.66 0.88 0.00", "S 3.08 3.63 0.00", "S 1.49 -4.61 0.00", "S -3.26 3.63 0.00", "S -1.68 -4.61 0.00", "S -4.85 0.88 0.00", "W 1.49 -0.95 -1.56", "W -0.09 1.80 -1.56", "W -1.68 -0.95 -1.56", "W 3.08 1.80 -1.56", "W -0.09 -3.69 -1.56", "W -3.26 1.80 -1.56", "W 4.66 -0.95 -1.56", "W 1.49 4.54 -1.56", "W 3.08 -3.69 -1.56", "W -1.68 4.54 -1.56", "W -3.26 -3.69 -1.56", "W -4.85 -0.95 -1.56", "S 1.49 0.88 -3.13", "S -0.09 -1.86 -3.13", "S -1.68 0.88 -3.13", "S 3.08 -1.86 -3.13", "S -0.09 3.63 -3.13", "S -3.26 -1.86 -3.13", "S 4.66 0.88 -3.13", "S 3.08 3.63 -3.13", "S 1.49 -4.61 -3.13", "S -3.26 3.63 -3.13", "S -1.68 -4.61 -3.13", "S -4.85 0.88 -3.13"]}, "run_times": ["r²SCAN relaxation in VASP (108 atoms): 1,420 s on 32 vCPUs (Intel Xeon).", "single points of a free atom or molecule in VASP, in several spin states (r²SCAN) (1 atoms): 32 s on 16 vCPUs (AMD EPYC).", "a leg of a r²SCAN trajectory in VASP, 2 runs (109 atoms): 2,177 to 7,375 s each on 32 vCPUs (Intel Xeon).", "single points in VASP (r²SCAN, r²SCAN+rVV10, PBEsol, RPBE), 2 runs (108 to 109 atoms): 511 to 535 s each on 32 vCPUs (AMD EPYC, Intel Xeon).", "single points of a free atom or molecule in VASP, in several spin states (r²SCAN, r²SCAN+rVV10, PBEsol, RPBE) (1 atoms): 54 s on 16 vCPUs (AMD EPYC).", "r²SCAN single point in VASP, with Bader's charges by critic2 (108 atoms): 315 s on 32 vCPUs (AMD EPYC).", "single points in VASP (r²SCAN, HSE06), 2 runs (108 to 109 atoms): 3,819 to 6,579 s each on 32 vCPUs (AMD EPYC).", "single points of a free atom or molecule in VASP, in several spin states (r²SCAN, HSE06) (1 atoms): 52 s on 16 vCPUs (AMD EPYC)."]}